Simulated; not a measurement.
{"formula": "CuCmOS", "space_group": "P4/nmm", "property": "effective masses", "method": {"name": "r²SCAN without spin–orbit coupling or phonons, as the bare bands' conductivity masses, averaged over each edge's carriers at 300 K", "program": "The DFT code and BoltzTraP2 26.3.1", "known_error": "We have no test on magnets or on f bands, whose masses depend strongly on the functional."}, "notes": ["A carrier's mass is the harmonic mean over directions.", "The distance to the next band is the least at one k-point, among the states within 0.1 eV of the edge.", "The masses are averaged over magnetic domains.", "The moments are held in their order, which a real crystal may have lost at 300 K. Another order, even of nearly the same energy, can halve or double a heavy mass.", "In reality an actinide's 5f bands are much changed by spin–orbit coupling and by correlation, which are left out, so the figures for any edge that is made of them are only a rough guide.", "The remaining notes are on the crystal's structure and ground state.", "Nearly all the compounds of Cm from which the hull is built are copies of like elements' compounds, so a missing competing phase is likelier than usual.", "The gap in r²SCAN is typically 20 to 30% too narrow, by our tests.", "r²SCAN can choose the wrong magnetic order, or give one to a crystal that really has none."], "structure": {"origin_choice": 2, "cell": {"a": 3.877, "c": 8.43}, "sites": [["Cu", "2a", 0.75, 0.25, 0], ["Cm", "2c", 0.25, 0.25, 0.3528], ["O", "2b", 0.75, 0.25, 0.5], ["S", "2c", 0.25, 0.25, 0.8329]], "relaxed_in": "r²SCAN", "starting_structure": "a guess, made by putting other elements into another crystal's structure, with its cell estimated from like compounds, by learned potentials and a fit to DFT's volumes"}, "values": {"electron_mass_mₑ": 0.31, "electron_masses_by_direction_mₑ": {"in the ab plane": 0.28, "along c": 0.43}, "electron_density_of_states_mass_mₑ": 0.3, "effective_density_of_conduction_states_at_300_K_per_cm3": 4.2e+18, "distance_to_the_next_conduction_band_of_its_spin_eV": 0.47, "hole_mass_mₑ": 1.4, "hole_masses_by_direction_mₑ": {"in the ab plane": 0.98, "along c": 7.0}, "hole_density_of_states_mass_mₑ": 2.8, "effective_density_of_valence_states_at_300_K_per_cm3": 1.2e+20, "distance_to_the_next_valence_band_of_its_spin_eV": 0.0}, "ground_state": {"method": "r²SCAN", "program": "dft", "energy_above_hull_meV_per_atom": 4, "magnetic_order": "antiferromagnetic"}, "notes_on_the_results": {"notes": ["The magnetic cell is twice as large as the crystal's primitive cell. That folds the bands, so the next band can be the same one, brought from another wavevector."]}, "run_times": {"this_property": ["r²SCAN single point with band energies, 6 runs (16 atoms, 150 k-points, spin-polarised): from 20 s (bands at 50 k-points) to 2.0 min (bands at 320 k-points) on 16 vCPUs (Intel Xeon), summing to 6.9 min.", "BoltzTraP2, band interpolation and Boltzmann transport (16 atoms, 8 bands, 691 irreducible k-points): 16 s on 4 vCPUs (AMD EPYC).", "Together these used 1.9 vCPU-hours."]}}